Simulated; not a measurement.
{"property": "local vibrational modes of a defect", "host": "wurtzite GaN", "formula": "GaN", "defect": "Li on a site of Ga paired with Sn on a site of Ga", "symbol": "Li_Ga–Sn_Ga", "charge": "0", "space_group_of_the_host": "P6_3mc", "series": ["Local modes of Li on a site of Ga paired with another defect, in wurtzite GaN", "Local modes of Li_Ga–Sn_Ga in wurtzite GaN, by charge", "Local modes of Li_Ga–Sn_Ga(0) across hosts"], "method": "Every value is calculated by DFT, and not measured, in the plane-wave PAW program VASP 6.6.1, and is in the meta-GGA r²SCAN unless it's under another method's name. The cell has 72 sites, on the lattice of r²SCAN in our DFT code, with one mean-value k-point, a cutoff of 500 eV and the PAW files Ga_d_GW, Li_sv_GW, N_GW_new and Sn_d. Each run began with a rough one in PBEsol. The form and spin that it starts from were the lowest at this charge in HSE06, in a search of many sites, shapes and spins in our DFT code, on an earlier build, in which this charge is stable for some Fermi levels. That leaves out states whose carrier spreads into the host's bands. Such a search misses a lower form in about 4% of cases. r²SCAN relaxed that start, and moved the light atom (Li#1) by ±0.02 Å along three axes. The other force constants began as the perfect supercell's in r²SCAN, with guessed springs for new bonds. Those that a local mode needs were then calculated, by further moves along it, until at least 95% of it lay along calculated moves. That analysis is by our own code. To compare methods, the screened hybrid HSE06 and the GGAs PBEsol and RPBE were each set to relax the defect in that cell, and to move it there along the highest of those modes, up to three (only the highest of a degenerate set), allowing for a small change in their shape. All keep that one lattice. Each method's own would change its values. There is no dispersion term, spin–orbit coupling, temperature or zero-point expansion of the lattice.", "lab_check": "For modes of heavier atoms, r²SCAN passed a check against 45 measured lines in semiconductors, with none in an oxide. It found no mode for one. Its harmonic values of the rest were 2.0% off on average and 9% at worst, and its changes between defects in one host were 8% off, with the right sign in 269 of the 270 that were over 3%. HSE06 was about 2% off, and PBEsol and RPBE 3 to 4% too low. Over both H and heavier atoms, 45 isotope shifts were 4.6% off. Most of the measured lines were read in abstracts, reviews and tables, and no mode in a gap of the host's bands was among them.", "known_error": "In 95 defects in oxides, nitrides and other crystals with wide gaps, a cell of about twice this size changed local modes by 0.5% on average and 2.6% at most, but for one that relaxed otherwise. A 2×2×2 k-mesh changed those of about 120 defects by 0.2% on average and 3% at most. Harder PAW files at 950 eV changed 115 defects' modes by 0.5% on average and 7% at most. Moving every atom changed three defects' by at most 0.2%. A mode near a band's edge can count as local in one cell and not in another, and one can be missed if it's weakly localised, above all in a gap, or if it lies mostly on a displaced neighbour. Under 1,000 cm⁻¹ HSE06's values, which come from its forces, are now and then rough. ", "definitions": "A local mode here lies outside the perfect crystal's phonon bands (over 1% above their top, or in a gap and 2.5% clear of them), and has at least 30% of its kinetic energy on the light atoms and their neighbours. The defect's other atoms may have modes of their own, which are given apart, and only where they were calculated and lie over 2% above the bands. The point group is that of the atoms within about 3 Å of the defect, to 0.05 Å. Modes that it makes degenerate are given as one, at their mean, since the cell's shape and its k-points can split them, and can lower the point group too. Wavenumbers are harmonic unless they're called anharmonic, and are for each element's commonest isotope. Whether a mode shows in infrared absorption or Raman scattering isn't calculated. A light atom's force constants and own wavenumbers are with every other atom held, along its three principal axes, and aren't lines of a spectrum. Its quartiles are those of the wavenumbers among which its kinetic energy along that axis is shared once all atoms move. Inside the host's bands these are rough, since they rest mostly on the perfect crystal's force constants, and are no sharp lines. A small v is a vacancy.", "notes": ["HSE06 has no values, as by our test it relaxed to another structure, or put the unpaired electrons elsewhere.", "RPBE has no values, as by our test it relaxed to another structure, or put the unpaired electrons elsewhere."], "structure_in_r²SCAN": {"shape": "One Sn lies on a 4-fold site of Ga, with 4 N at 2.00 to 2.08 Å. One Li lies on a 4-fold site of Ga, with 4 N at 1.97 to 2.19 Å. Those two atoms are 3.11 Å apart.", "point_group": "C1", "atoms_Å": {"Li#1": "0.000 0.000 0.000", "N#2": "-1.570 0.992 -0.647", "N#3": "0.096 -1.888 -0.603", "N#4": "0.095 0.142 1.980", "N#5": "1.821 1.014 -0.677", "Sn#6": "0.088 -1.776 2.551", "Ga#7": "1.687 0.966 2.617", "Ga#8": "-1.509 0.975 2.600"}, "largest_force_left_eV/Å": 0.008}, "electrons_in_r²SCAN": {"net_spin_μB": 1, "moments_in_the_atoms'_spheres_μB": {"N#2": 0.06, "N#5": 0.41}, "least_gap_within_one_spin_at_the_k_point_eV": 0.38, "energies_of_other_net_spins_above_it_unrelaxed_eV": {"3 μB": 3.38}}, "top_of_the_host's_phonon_bands_in_r²SCAN": "742 cm⁻¹, from the force constants of a perfect cell of 156 sites. Those lack the long-range field of the longest longitudinal optical waves, which may lie higher, or in a gap. Without that field a gap among the optical bands can also close, and a mode in it then isn't listed.", "local_modes": [{"r²SCAN_wavenumber_cm⁻¹": 503, "degeneracy": 1, "lies": "in the gap between the host's phonon bands, from 342 to 538 cm⁻¹", "motion": "It's mostly a motion of other atoms, with under a tenth of its kinetic energy on Li#1.", "shares_of_its_kinetic_energy": {"N#3": 0.29, "N#4": 0.28, "N#2": 0.2}, "moves_for_a_longest_of_1": {"Li#1": "0.26 0.13 -0.11", "N#2": "-0.72 0.34 -0.25", "N#3": "-0.05 -0.92 -0.38", "N#4": "-0.07 0.01 0.97", "N#5": "0.16 0.10 -0.06", "Sn#6": "0.00 0.05 -0.04", "Ga#7": "-0.05 -0.03 -0.07", "Ga#8": "0.08 -0.04 -0.07"}, "changes_of_bonds_with_those_moves": {"Li#1–N#2": 0.94, "Li#1–N#3": 1.06, "Li#1–N#4": 1.06, "Li#1–N#5": -0.11}, "by_method_cm⁻¹": {"r²SCAN": 503, "PBEsol": 478, "r²SCAN on a shifted 2×2×2 k-mesh": 505}, "methods'_range_as_%_of_their_mean": 5.1}, {"r²SCAN_wavenumber_cm⁻¹": 422, "degeneracy": 1, "lies": "in the gap between the host's phonon bands, from 342 to 538 cm⁻¹", "motion": "It mainly stretches N#5–Li#1.", "shares_of_its_kinetic_energy": {"N#5": 0.57, "Li#1": 0.14, "N#2": 0.07}, "moves_for_a_longest_of_1": {"Li#1": "-0.24 -0.48 0.43", "N#2": "0.29 -0.15 0.11", "N#3": "0.01 -0.06 -0.01", "N#4": "0.00 0.00 0.09", "N#5": "0.83 0.46 -0.32"}, "changes_of_bonds_with_those_moves": {"Li#1–N#2": -0.15, "Li#1–N#3": -0.25, "Li#1–N#4": -0.29, "Li#1–N#5": 1.55}, "isotopes_in_r²SCAN": [{"change": "⁶Li in place of ⁷Li at Li#1", "wavenumber_cm⁻¹": 429, "shift_cm⁻¹": 6.6}, {"change": "¹⁵N in place of ¹⁴N at N#5", "wavenumber_cm⁻¹": 416, "shift_cm⁻¹": -6.5}], "by_method_cm⁻¹": {"r²SCAN": 422, "PBEsol": 438, "r²SCAN on a shifted 2×2×2 k-mesh": 415}, "methods'_range_as_%_of_their_mean": 3.6}, {"r²SCAN_wavenumber_cm⁻¹": 408, "degeneracy": 1, "lies": "in the gap between the host's phonon bands, from 342 to 538 cm⁻¹", "shares_of_its_kinetic_energy": {"Li#1": 0.3, "N#2": 0.16, "N#3": 0.14, "N#5": 0.11}, "moves_for_a_longest_of_1": {"Li#1": "-0.42 0.90 -0.10", "N#2": "-0.44 0.23 -0.15", "N#3": "0.02 0.45 0.15", "N#5": "0.36 0.18 -0.13"}, "changes_of_bonds_with_those_moves": {"Li#1–N#2": -0.3, "Li#1–N#3": 0.38, "Li#1–N#5": 0.32}, "direction_of_Li#1's_move": "84° from the c axis", "isotopes_in_r²SCAN": [{"change": "⁶Li in place of ⁷Li at Li#1", "wavenumber_cm⁻¹": 416, "shift_cm⁻¹": 7.9}], "by_method_cm⁻¹": {"r²SCAN": 408, "PBEsol": 390, "r²SCAN on a shifted 2×2×2 k-mesh": 411}, "methods'_range_as_%_of_their_mean": 4.5}, {"r²SCAN_wavenumber_cm⁻¹": 403, "degeneracy": 1, "lies": "in the gap between the host's phonon bands, from 342 to 538 cm⁻¹", "shares_of_its_kinetic_energy": {"Li#1": 0.32, "N#4": 0.22, "Ga#8": 0.08, "Ga#7": 0.07, "N#3": 0.06, "N#5": 0.04, "Sn#6": 0.03, "N#2": 0.03}, "moves_for_a_longest_of_1": {"Li#1": "-0.10 -0.27 -0.96", "N#2": "-0.17 0.08 -0.09", "N#3": "-0.01 -0.28 -0.15", "N#4": "0.02 -0.01 -0.58", "N#5": "0.20 0.11 -0.07", "Sn#6": "0.00 -0.07 0.03", "Ga#7": "0.11 0.06 0.08", "Ga#8": "-0.11 0.06 0.09"}, "changes_of_bonds_with_those_moves": {"Li#1–N#3": -0.24, "Li#1–N#4": 0.4, "Li#1–N#5": 0.16}, "direction_of_Li#1's_move": "17° from the c axis", "isotopes_in_r²SCAN": [{"change": "⁶Li in place of ⁷Li at Li#1", "wavenumber_cm⁻¹": 411, "shift_cm⁻¹": 8.1}, {"change": "¹⁵N in place of ¹⁴N at N#4", "wavenumber_cm⁻¹": 400, "shift_cm⁻¹": -3.2}]}, {"r²SCAN_wavenumber_cm⁻¹": 367, "degeneracy": 1, "lies": "in the gap between the host's phonon bands, from 342 to 538 cm⁻¹", "shares_of_its_kinetic_energy": {"Li#1": 0.71, "N#5": 0.04}, "moves_for_a_longest_of_1": {"Li#1": "-0.91 -0.37 0.21", "N#2": "-0.08 0.03 -0.02", "N#5": "-0.13 -0.08 0.06"}, "changes_of_bonds_with_those_moves": {"Li#1–N#2": -0.39, "Li#1–N#3": -0.23, "Li#1–N#4": -0.17, "Li#1–N#5": 0.83}, "direction_of_Li#1's_move": "78° from the c axis", "isotopes_in_r²SCAN": [{"change": "⁶Li in place of ⁷Li at Li#1", "wavenumber_cm⁻¹": 387, "shift_cm⁻¹": 20.4}]}], "light_atoms_in_r²SCAN": [{"atom": "Li#1", "neighbours_Å": {"N#2": 1.967, "N#3": 1.984, "N#4": 1.987, "N#5": 2.191}, "principal_axes": [{"axis": "-0.48 0.79 -0.38", "force_constant_eV/Å²": 6.33, "own_wavenumber_cm⁻¹": 495, "quartiles_cm⁻¹": [410, 550, 550]}, {"axis": "-0.07 -0.46 -0.88", "force_constant_eV/Å²": 5.86, "own_wavenumber_cm⁻¹": 477, "quartiles_cm⁻¹": [400, 530, 530]}, {"axis": "0.88 0.40 -0.28", "force_constant_eV/Å²": 3.4, "own_wavenumber_cm⁻¹": 363, "quartiles_cm⁻¹": [370, 370, 370]}]}], "bonds_by_method_Å": {"mean from Li#1 to N#2, N#3 and N#4": {"r²SCAN": 1.979, "PBEsol": 2.004, "r²SCAN on a shifted 2×2×2 k-mesh": 1.975}}, "host_crystal": {"primitive_cell_Å": ["3.1839 0.0000 0.0000", "-1.5920 2.7574 0.0000", "0.0000 0.0000 5.1846"], "supercell_matrices": {"72 sites": [[-2, 1, 1], [2, -1, 1], [3, 3, 1]]}}, "run_times": ["r²SCAN relaxation, force constants and local modes, in VASP, in the small cell (72 atoms): 15,470 s on 16 vCPUs (AMD EPYC).", "HSE06 relaxation and displacements, in VASP, in the small cell (72 atoms): 5,867 s on 32 vCPUs (AMD EPYC).", "PBEsol relaxation and displacements, in VASP, in the small cell (72 atoms): 1,393 s on 16 vCPUs (AMD EPYC).", "RPBE relaxation and displacements, in VASP, in the small cell (72 atoms): 1,509 s on 16 vCPUs (AMD EPYC).", "r²SCAN relaxation and displacements, in VASP, in the small cell, on a 2×2×2 k-mesh (72 atoms): 4,129 s on 32 vCPUs (AMD EPYC).", "r²SCAN single point at another spin, in VASP, in the small cell (72 atoms): 209 s on 16 vCPUs (AMD EPYC)."]}